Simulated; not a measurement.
{"title": "Ordered monolayers of R–COOH (R = pentafluorophenyl) on bare TiN(100)", "method": "Plane-wave PAW DFT in VASP 6.6.1, at 0 K with no vibrations. rev-vdW-DF2 relaxed the structures, and r²SCAN+rVV10, optB88-vdW and BEEF-vdW are single points on those. The three vdW-DFs use VASP's recommended PAW datasets at 500 eV, and r²SCAN+rVV10 harder ones at 600 eV. The single points have real-space projectors, a dipole correction and on a metal a finer mesh of k-points than the relaxations. Smearing is Gaussian, of 0.15 eV on a metal and otherwise 0.03, and energies are extrapolated to none. At each density, rigid molecules with extended chains were packed from random starts, the learned potential PET-MAD-S with D3 relaxed and varied the best of those, and DFT relaxed the lowest few. The free molecule is the lowest of up to four conformers, with its chain extended. Further searches started with a ring lying flat on the face, and at each density also with an upright molecule beside it. That one had to stay bound to the face.", "known_errors": "This kind of calculation missed our marks against measured monolayers, each of which was compared at its measured density, or else at the one with the lowest energy per molecule. For 33 layers the change of work function was off by 0.5 to 0.6 eV (69 to 87%, by the functional), mostly too negative, which is about as poor as guessing one value. Only 8 of those were measured from a clean face, and there rev-vdW-DF2 was off by 0.4 eV (56%). The tilts of 22 were off by 23° (109%), mostly too large. The thicknesses of 13 were off by 18%, and the densities of 18 by 19%, both mostly too small. The energies are unchecked. A second, harder search of 55 random layers found a packing over 0.1 eV lower for 3 of them, by up to 0.3 eV (16%). It moved their changes of work function, which depend strongly on the packing, by about 0.14 eV (12%) on average, and by up to 1.6 eV. Finer k-points moved 16 layers' energies by at most 0.02 eV (0.3% on average). The layer is a perfect crystal with at most three molecules in its cell, on a flat face. So small a cell can space the heads unevenly, which overstates a layer's crowding. A real layer has disordered chains, domains and pinholes, and may rebuild the face, as thiolates do on Cu, Ag and Au by binding adatoms. The search started from the stated form of the head, with acidic protons free to move, so another form may be lower. No barrier to forming the layer, or to its falling apart, was calculated. The energies leave out the entropy that a gas loses on binding, and any solvent, so they don't by themselves say which density forms. ", "face": {"name": "bare TiN(100)", "made": "The slab was cut from the bulk crystal, with 4 atomic layers. The lowest 2 are held at the bulk's places. It keeps the lattice constants of r²SCAN+rVV10, and was relaxed again in each layer's own cell."}, "molecule": {"formula": "C₇HF₅O₂", "smiles": "OC(=O)c1c(F)c(F)c(F)c(F)c1F", "R": "pentafluorophenyl"}, "equation": "R–COOH → RCOO* + ½ H₂", "notation": "* marks what is on the face, and a negative energy is downhill from the clean face and the gas. A tilt is from the face's normal, and the thickness runs from the clean face's highest atom to each molecule's highest, both other than H, and is averaged over the cell's molecules. The change of work function is that of the vacuum level over the face, against that under the slab.", "layers": [{"molecules_per_nm²": 3.74, "area_per_molecule_Å²": 26.8, "molecules_in_the_cell": 2, "k_points": "5×7", "energy_of_the_equation_per_molecule_eV": {"rev-vdW-DF2": -2.75, "r²SCAN+rVV10": -3.08, "optB88-vdW": -3.11, "BEEF-vdW": -2.58}, "energy_per_area_in_rev-vdW-DF2_eV_per_nm²": -10.3, "change_of_work_function_eV": {"rev-vdW-DF2": 1.7, "r²SCAN+rVV10": 1.79, "optB88-vdW": 1.75, "BEEF-vdW": 1.87}, "work_function_of_the_clean_slab_eV": {"rev-vdW-DF2": 3.19, "r²SCAN+rVV10": 2.8, "optB88-vdW": 3.2, "BEEF-vdW": 3.15}, "tilt_of_each_tail_degrees": [24, 4], "thickness_Å": 8.0, "each_molecule's_bonds_to_the_face_Å": ["O–Ti 2.08, O–Ti 2.11", "O–Ti 2.07, O–Ti 2.07"], "packings_relaxed_with_the_potential": 78, "DFT's_other_packings_above_it_eV_per_molecule": [0.0, 0.02]}, {"molecules_per_nm²": 3.2, "area_per_molecule_Å²": 31.2, "molecules_in_the_cell": 2, "k_points": "5×6", "energy_of_the_equation_per_molecule_eV": {"rev-vdW-DF2": -2.66, "r²SCAN+rVV10": -3.03, "optB88-vdW": -3.02, "BEEF-vdW": -2.42}, "energy_per_area_in_rev-vdW-DF2_eV_per_nm²": -8.5, "change_of_work_function_eV": {"rev-vdW-DF2": 1.28, "r²SCAN+rVV10": 1.38, "optB88-vdW": 1.34, "BEEF-vdW": 1.43}, "work_function_of_the_clean_slab_eV": {"rev-vdW-DF2": 3.18, "r²SCAN+rVV10": 2.79, "optB88-vdW": 3.19, "BEEF-vdW": 3.14}, "tilt_of_each_tail_degrees": [19, 64], "thickness_Å": 7.0, "each_molecule's_bonds_to_the_face_Å": ["O–Ti 2.07, O–Ti 2.07", "O–Ti 2.10, O–Ti 2.17, F–Ti 2.37"], "packings_relaxed_with_the_potential": 80, "DFT's_other_packings_above_it_eV_per_molecule": [0.0, 0.01]}, {"molecules_per_nm²": 2.8, "area_per_molecule_Å²": 35.7, "molecules_in_the_cell": 1, "k_points": "7×7", "energy_of_the_equation_per_molecule_eV": {"rev-vdW-DF2": -2.61, "r²SCAN+rVV10": -2.96, "optB88-vdW": -2.95, "BEEF-vdW": -2.42}, "energy_per_area_in_rev-vdW-DF2_eV_per_nm²": -7.3, "change_of_work_function_eV": {"rev-vdW-DF2": 1.14, "r²SCAN+rVV10": 1.23, "optB88-vdW": 1.18, "BEEF-vdW": 1.28}, "work_function_of_the_clean_slab_eV": {"rev-vdW-DF2": 3.19, "r²SCAN+rVV10": 2.8, "optB88-vdW": 3.2, "BEEF-vdW": 3.15}, "tilt_of_each_tail_degrees": [48], "thickness_Å": 6.4, "each_molecule's_bonds_to_the_face_Å": ["O–Ti 2.09, O–Ti 2.10"], "packings_relaxed_with_the_potential": 75, "DFT's_other_packings_above_it_eV_per_molecule": [0.0, 0.01]}], "between_the_densities": {"molecules_per_nm²_with_the_lowest_energy_per_molecule": {"rev-vdW-DF2": 3.74, "r²SCAN+rVV10": 3.74, "optB88-vdW": 3.74, "BEEF-vdW": 3.74}, "one_density_is_within_0.05_eV_of_the_lowest_in_every_method": true, "energy_of_each_added_molecule_eV": {"from 2.80 to 3.20 per nm²": {"rev-vdW-DF2": -3.0, "r²SCAN+rVV10": -3.6, "optB88-vdW": -3.5, "BEEF-vdW": -2.5}, "from 3.20 to 3.74 per nm²": {"rev-vdW-DF2": -3.3, "r²SCAN+rVV10": -3.4, "optB88-vdW": -3.6, "BEEF-vdW": -3.5}}, "note": "An added molecule's energy is a small difference between two layers, which magnifies their errors several times."}, "structure_of_one_layer": {"molecules_per_nm²": 3.74, "cell_Å": [[-1.657, 8.285, 0.0], [-5.799, -3.314, 0.0], [0.0, 0.0, 30.0]], "atoms_Å": ["Ti -0.41 2.07 1.00 held", "N -4.14 -0.83 1.00 held", "Ti -4.14 -0.83 3.11 held", "N -2.07 -0.41 3.11 held", "Ti -2.06 -0.41 5.22", "N 0.00 0.00 5.26", "Ti -0.01 0.00 7.38", "N -2.89 3.75 7.32", "Ti -4.56 1.24 1.00 held", "N -2.49 1.66 1.00 held", "Ti -2.49 1.66 3.11 held", "N -0.41 2.07 3.11 held", "Ti -0.44 2.03 5.23", "N -4.15 -0.83 5.25", "Ti -4.15 -0.84 7.24", "N -1.22 6.19 7.30", "Ti -1.24 6.21 1.00 held", "N -4.97 3.31 1.00 held", "Ti -4.97 3.31 3.11 held", "N -2.90 3.73 3.11 held", "Ti -2.92 3.73 5.22", "N -0.82 4.14 5.24", "Ti -0.82 4.13 7.22", "N -2.10 -0.40 7.31", "Ti -5.38 5.38 1.00 held", "N -3.31 5.80 1.00 held", "Ti -3.31 5.80 3.11 held", "N -1.24 6.21 3.11 held", "Ti -1.25 6.24 5.22", "N -4.98 3.31 5.26", "Ti -4.96 3.32 7.37", "N -0.42 2.08 7.39", "Ti -2.07 -0.41 1.00 held", "N 0.00 0.00 1.00 held", "Ti 0.00 0.00 3.11 held", "N -5.38 5.38 3.11 held", "Ti -5.38 5.36 5.24", "N -3.31 5.80 5.26", "Ti -3.31 5.81 7.37", "N -4.58 1.21 7.30", "Ti -2.90 3.73 1.00 held", "N -0.83 4.14 1.00 held", "Ti -0.83 4.14 3.11 held", "N -4.56 1.24 3.11 held", "Ti -4.53 1.27 5.21", "N -2.49 1.66 5.25", "Ti -2.49 1.67 7.37", "N -5.38 5.39 7.38", "O -4.79 2.98 9.45", "C -3.92 2.20 9.96", "O -2.86 1.77 9.41", "C -4.19 1.67 11.34", "C -4.55 2.48 12.42", "F -4.72 3.81 12.25", "C -4.73 1.96 13.70", "F -5.06 2.77 14.73", "C -4.58 0.59 13.91", "F -4.75 0.07 15.14", "C -4.24 -0.25 12.85", "F -4.10 -1.58 13.06", "C -4.05 0.30 11.58", "F -3.75 -0.56 10.57", "O -7.62 4.66 9.43", "C -8.20 3.68 9.99", "O -8.85 2.75 9.41", "C -8.13 3.60 11.48", "C -8.24 4.74 12.29", "F -8.38 5.97 11.74", "C -8.27 4.65 13.68", "F -8.43 5.76 14.43", "C -8.16 3.40 14.30", "F -8.18 3.31 15.63", "C -8.02 2.26 13.51", "F -7.88 1.05 14.11", "C -8.01 2.36 12.13", "F -7.82 1.22 11.43"]}, "run_times": ["rev-vdW-DF2 relaxation of a molecule in VASP, with the learned potential PET-MAD-S choosing the steps, 2 runs (15 atoms): 304 to 451 s each on 32 vCPUs (AMD EPYC).", "single points of a molecule in VASP, in rev-vdW-DF2, optB88-vdW, BEEF-vdW (15 atoms): 378 s on 32 vCPUs (AMD EPYC).", "single points of a molecule in VASP, in r²SCAN+rVV10 (15 atoms): 400 s on 32 vCPUs (AMD EPYC).", "rev-vdW-DF2 relaxation of a molecule in VASP, with the learned potential PET-MAD-S choosing the steps (2 atoms): 160 s on 8 vCPUs (AMD EPYC).", "single points of a molecule in VASP, in rev-vdW-DF2, optB88-vdW, BEEF-vdW (2 atoms): 206 s on 8 vCPUs (AMD EPYC).", "single points of a molecule in VASP, in r²SCAN+rVV10 (2 atoms): 183 s on 8 vCPUs (AMD EPYC).", "search over packings with the learned potential PET-MAD-S and D3, 5 runs (76 to 92 atoms): 260 to 621 s each on 32 vCPUs (AMD EPYC, Intel Xeon).", "rev-vdW-DF2 relaxation in VASP, with the learned potential PET-MAD-S choosing the steps, 8 runs (56 to 84 atoms): 1,379 to 3,529 s each on 32 vCPUs (AMD EPYC, Intel Xeon).", "rev-vdW-DF2 relaxation in VASP, with the learned potential PET-MAD-S choosing the steps, 10 runs (32 to 48 atoms): 832 to 3,083 s each on 16 vCPUs (AMD EPYC, Intel Xeon).", "single points in VASP, in rev-vdW-DF2, optB88-vdW, BEEF-vdW, 5 runs (56 to 84 atoms): 2,786 to 5,444 s each on 32 vCPUs (AMD EPYC, Intel Xeon).", "single points in VASP, in rev-vdW-DF2, optB88-vdW, BEEF-vdW, 7 runs (32 to 48 atoms): 1,988 to 4,397 s each on 16 vCPUs (AMD EPYC, Intel Xeon).", "single points in VASP, in r²SCAN+rVV10, 6 runs (32 to 84 atoms): 2,462 to 8,269 s each on 32 vCPUs (AMD EPYC, Intel Xeon).", "single points in VASP, in rev-vdW-DF2, with spin, 2 runs (76 to 84 atoms): 1,153 to 1,875 s each on 32 vCPUs (AMD EPYC).", "search over packings with the learned potential PET-MAD-S and D3, 2 runs (46 atoms): 143 to 308 s each on 16 vCPUs (AMD EPYC, Intel Xeon).", "single points in VASP, in rev-vdW-DF2, with spin (46 atoms): 1,083 s on 16 vCPUs (AMD EPYC)."]}